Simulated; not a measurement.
{"formula": "Sc6NbTe2", "space_group": "P-62m", "property": "orbital make-up of the electronic states", "method": {"name": "r²SCAN, with Löwdin's projections of the states", "program": "our DFT code", "known_error": "In our tests on 61 crystals, our DFT code and VASP agreed within 0.05 eV on a centre and 1 point on a share nine times in ten, but another choice of orbitals often changes a share by 10 to 60% of itself, and typically moves a centre by 0.1 eV, or by 0.3 for an early metal's d and 0.7 for a metal's p."}, "notes": ["Our DFT code projects the states on free atoms' orbitals, made orthogonal by Löwdin's method, and our own script averages over energy, so counts and shares are approximate.", "A shell's centre is the mean energy of the middle 80% of its filled states, over all its element's atoms, and its marks are the means around their 10% and 90% points. Its count includes its share of the bonds, so a formally empty shell has one too.", "Energies are from the Fermi level, and states are counted down to −17 eV. A shell may have gaps between its marks, so its centre is a mean and needn't be a level. Weight in a distant band can pull a mark far out, and the centre too.", "Densities of states are of both spins, and are converged to about 5%, except beside narrow peaks and in dips. Those at the Fermi level are averaged over about 0.1 eV, so beside a steep edge they take in its tail.", "The rest of the states lies in shells that aren't named, such as most elements' outer s, or in no orbital, as between the atoms. Most metals' empty p shells aren't projected on, so their neighbours' counts and shares take in part of that weight.", "The d shell of Sc is wide enough to take in part of the neighbours' states, so its weight in the filled states and at the Fermi level can be too high.", "These states are calculated without spin–orbit coupling, which would split Te 5p."], "values": {"filled_shells": {"Sc 3d": {"electrons_per_atom": 1.9, "centre_eV": -1.48, "lower_mark_eV": -4.6, "upper_mark_eV": -0.4}, "Nb 4d": {"electrons_per_atom": 4.7, "centre_eV": -1.4, "lower_mark_eV": -1.9, "upper_mark_eV": -0.8}, "Te 5s": {"electrons_per_atom": 1.7, "centre_eV": -12.93, "lower_mark_eV": -13.2, "upper_mark_eV": -11.6}, "Te 5p": {"electrons_per_atom": 4.6, "centre_eV": -4.75, "lower_mark_eV": -5.8, "upper_mark_eV": -3.0}}, "states_at_the_fermi_level_per_eV_per_atom": 0.86, "mean_states_per_eV_per_atom_in_ranges_from_the_fermi_level": {"−1.5 to 0 eV": 0.85, "−0.3 to 0 eV": 0.38, "0 to 0.3 eV": 1.04, "0 to 1.5 eV": 1.17}, "shares_at_the_fermi_level_percent": {"Sc 3d": 82, "Nb 4d": 6, "Te 5p": 1, "the rest": 10}, "states_at_the_fermi_level_per_eV_per_atom_of_its_element": {"Sc 3d": 1.05, "Nb 4d": 0.5, "Te 5s": 0.011, "Te 5p": 0.054}}, "structure": {"cell": {"a": 7.688, "c": 4.106}, "sites": [["Sc", "3f", 0.395, 0, 0], ["Sc", "3g", 0.7622, 0, 0.5], ["Nb", "1a", 0, 0, 0], ["Te", "2d", "1/3", "2/3", 0.5]], "relaxed_in": "r²SCAN", "starting_structure": "a guess, made by putting other elements into another crystal's structure, and relaxing or resizing it with learned potentials"}, "ground_state": {"method": "r²SCAN", "program": "our DFT code", "energy_above_hull_meV_per_atom": 16, "magnetic_order": "none"}, "notes_on_the_results": {"notes": ["Within 1.5 eV of the Fermi level the density of states, per eV and atom and averaged over about 0.1 eV, is highest (1.81) at +1.30 eV. Within 1.5 eV of the Fermi level it is lowest (0.17) at −0.25 eV."]}, "run_times": {"this_property": ["Our DFT code, r²SCAN single point with density of states (9 atoms, 324 k-points, 1,600-point k-mesh for the density of states): 25 s on 16 vCPUs (AMD EPYC)."]}}